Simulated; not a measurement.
{"material": "P4/mbm Hf₃Ge₂(100) on Pbca HfO₂(010)", "family": "metals on semiconductors and insulators", "design": {"substrate": "HfO2 Pbca", "film": "Hf3Ge2", "fit": 1}, "method": "One abrupt interface between two stoichiometric slabs in vacuum, at 0 K, with the film strained to the substrate. Indices are on the axes of each space group's standard setting. Each crystal was relaxed beforehand in r²SCAN+rVV10 in VASP. The learned potential PET-MAD ranked its faces and endings, and with D3 chose the arrangement, and but for magnetic metals and some other magnets set the film's thinning and inner displacements and each slab's far face, which DFT holds as they are. r²SCAN+rVV10 in our DFT code (PAW, 480 eV, dipole correction) relaxed up to 6 Å on each side of the interface, and the same atoms of each slab alone, for up to three pairs of endings. The values are those of the pair with the highest work of separation less the cost of its two cuts, which is the potential's less what the bare slabs gain in DFT. Band edges are those of the unstrained bulk crystals in HSE06, plus any spin–orbit shift from r²SCAN in VASP, lined up by the atoms' potentials in each slab's middle, and followed to the interface along any field there.", "check_against_measurements": {"summary": "The barriers were compared with published measurements on 249 pairs, whatever face was measured and with a pair's two barriers related by its measured gap, and were 0.45 eV off for electrons and 0.53 for holes (root mean square), with the largest misses on wide gaps. Their differences between two substrates under one metal beat predicting none, though for electrons only narrowly without the gaps of over 5 eV, but those between two metals on one substrate didn't: they were 0.44 eV off against 0.38, though 70% of those measured at 0.2 eV or more had the right sign. The works were compared with those of 62 pairs, mostly from liquid drops on ceramics or glass and then raised by 28% (the median by which the solid metals' calculated surface energies exceed their liquids' measured surface tensions), and were 0.76 J/m² too high on average, most of all on nitrides, SiC and diamond, and their differences were worse than predicting none (1.04 against 0.54 J/m²). The dipole is unchecked. Where two metals' barriers were calculated to differ by 0.65 eV or more, the measured difference was typically a third of that, so a ranking of metals is the calculation's, and may not hold in real contacts. The 25 electron barriers that were calculated at 0.6 eV or less, with 1.5 eV or more for holes, were 0.5 eV too low on average. About a fifth of the library was added after this comparison: most of its magnets, ordered alloys and semimetals, every crystal of over 24 atoms, and those with Pr, Nd or a noble gas. Eleven electron barriers with those metals, seven of them Cr's, were then 0.77 eV off, or 0.43 without Cr on BN, which was 2.2 eV too low. Three more were stopped unfinished.", "properties": {"electron barrier": {"bar": "missed, with an error in a change of substrate of 0.63 eV, against a bar of 0.40 and 1.31 for predicting no change", "least_change_taken_as_resolved": "0.65 eV"}, "hole barrier": {"bar": "missed, with an error in a change of substrate of 0.80 eV, against a bar of 0.40 and 1.71 for predicting no change", "least_change_taken_as_resolved": "0.8 eV"}}, "failed": {"a barrier's change between two metals on one substrate": "an error of 0.44 eV, against a bar of 0.40 and 0.38 for predicting no change", "work of separation": "an error in a change of 1.04 J/m², against a bar of 0.45 and 0.54 for predicting no change"}}, "known_limit": "Against measurements of liquid metals on crystals with a gap, this method's works of separation did worse than predicting no change. They are those of ideal, clean faces, and can be many times the measured ones, above all on diamond, SiC and nitrides.", "warnings": ["Nothing tests how far the two crystals would react in time, or whether this interface could be grown. Other faces, endings or oxygen contents can give very different values."], "substrate": {"formula": "HfO2", "space_group": "Pbca", "lattice_lengths_A": [5.037, 9.968, 5.214], "face": "(010)", "cells_in_the_ending": 1, "outer_planes_before_relaxing": "O₂, Hf₂ at 0.9 Å, O₂ at 1.8 Å, O₂ at 2.3 Å", "on_the_relaxed_bare_face": "each element's outermost atom lies at a depth of 0.0 Å for O and 1.0 Å for Hf", "hse06_gap_eV": 6.01, "r2scan_rvv10_gap_without_spin_orbit_coupling_eV": 4.88, "spin_orbit_coupling_included": true, "bare_ionisation_energy_eV": 8.65, "bare_electron_affinity_eV": 2.64}, "film": {"formula": "Hf3Ge2", "space_group": "P4/mbm", "lattice_lengths_A": [7.088, 7.088, 3.684], "face": "(100)", "cells_in_the_ending": 1, "outer_planes_before_relaxing": "Hf, HfGe at 1.1 Å, HfGe at 2.5 Å", "on_the_relaxed_bare_face": "each element's outermost atom lies at a depth of 0.0 Å for Hf and 0.8 Å for Ge", "note": "The lattice lengths are the unstrained crystal's, and the bare levels the strained film's.", "bare_work_function_eV": 3.45}, "fit": "2 cells of Hf₃Ge₂(100) on 2 of HfO₂(010), with [010] along [10-1], in 52.5 Å² and 136 atoms; the film is strained by +2.9% and −2.3% in the plane and +0.2% along its normal", "values": {"electron_barrier_eV": 1.05, "hole_barrier_eV": 4.96, "work_of_separation_J_per_m2": 2.69, "shortest_distance_across_A": 2.04, "interface_dipole_eV": -0.24}, "standard_errors": {}, "definitions": {"electron_barrier_eV": "The substrate's conduction edge less the Fermi level.", "hole_barrier_eV": "The Fermi level less the substrate's valence edge.", "work_of_separation_J_per_m2": "The energy to part the interface into two relaxed slabs, with the film still strained.", "shortest_distance_across_A": "The shortest distance between an atom of the substrate and one of the film.", "interface_dipole_eV": "How far joining raises the film's levels against the substrate's, from where a common vacuum level puts them."}, "search": ["the learned potential PET-MAD, with D3's dispersion, relaxed 32 placings of 2 pairs of endings, and has a work of separation of 2.81 J/m² for this one", "HfO₂ ends, before relaxing and in one cell of its face, in O₂, Hf₂ at 0.9 Å, O₂ at 1.8 Å, O₂ at 2.3 Å", "Hf₃Ge₂ ends, before relaxing and in one cell of its face, in Hf, HfGe at 1.1 Å, HfGe at 2.5 Å"], "other_endings": ["in the same DFT with Hf₃Ge₂ ending in HfGe, HfGe at 1.6 Å, Hf at 2.6 Å, which ranks 0.97 J/m² behind: electron barrier 1.08 eV, hole barrier 4.93 eV, dipole +0.43 eV and work of separation 1.73 J/m², with a bare work function of 4.15 eV for Hf₃Ge₂ and Hf–O nearest across (its joined cell's furthest atom, of O, moved 1.00 Å)"], "bonding": "shortest distance across 2.04 Å (Hf–O, the film's atom first); contacts within 1.17 times their covalent radii and 0.7 Å of both atoms' shortest: Hf–O 11.4 per nm² at 2.04–2.37 Å, Ge–Hf 3.8 per nm² at 3.10–3.11 Å", "structure": {"cell_A": [[5.037, 5.214, 0.0], [-5.037, 5.214, 0.0], [0.0, 0.0, 48.0]], "symbols": "O O Hf Hf O O O O Hf Hf O O O O Hf Hf O O O O Hf Hf O O O O Hf Hf O O O O Hf Hf O O O O Hf Hf O O O O Hf Hf O O O O Hf Hf O O O O Hf Hf O O O O Hf Hf O O O O Hf Hf O O O O Hf Hf O O O O Hf Hf O O O O Hf Hf O O O O Hf Hf O O Ge Hf Hf Ge Hf Ge Hf Hf Ge Hf Ge Hf Hf Ge Hf Ge Hf Hf Ge Hf Ge Hf Hf Ge Hf Ge Hf Hf Ge Hf Ge Hf Hf Ge Hf Ge Hf Hf Ge Hf", "substrate_atoms": 96, "positions_from_the_learned_potential_A": [[-0.46, 9.62, 7.16], [2.06, 3.42, 7.16], [-1.35, 8.16, 8.16], [1.17, 4.88, 8.16], [-2.55, 6.41, 8.97], [-0.03, 1.41, 8.97], [2.56, 3.92, 9.58], [0.04, 9.11, 9.59], [1.27, 2.38, 10.42], [-1.25, 5.45, 10.42], [0.63, 0.66, 11.36], [-1.88, 7.16, 11.36], [3.17, 4.57, 12.18], [0.65, 3.25, 12.18], [-1.23, 8.0, 13.12], [1.29, 5.03, 13.12], [-0.01, 6.46, 14.03], [-2.53, 6.58, 14.03], [0.01, 3.97, 14.5], [2.53, 3.85, 14.5], [1.23, 2.42, 15.42], [-1.29, 5.4, 15.42], [-3.18, 5.86, 16.35], [-0.66, 7.18, 16.35], [4.37, 4.57, 17.17], [1.86, 3.25, 17.17], [-1.29, 8.0, 18.1], [1.23, 5.03, 18.1], [-2.51, 6.46, 19.02], [0.01, 1.36, 19.02], [2.51, 3.97, 19.49], [-0.01, 9.06, 19.49], [1.29, 2.42, 20.4], [-1.23, 5.4, 20.4], [0.63, 0.67, 21.39], [-1.88, 7.17, 21.37], [3.15, 4.56, 22.2], [0.64, 3.27, 22.2], [-1.21, 8.01, 23.06], [1.28, 5.04, 23.09], [0.01, 6.48, 24.06], [-2.46, 6.57, 24.01], [0.03, 3.98, 24.58], [2.54, 3.85, 24.59], [1.28, 2.39, 25.35], [-1.26, 5.42, 25.44], [-3.14, 5.81, 26.19], [-0.51, 7.05, 26.47], [-0.46, 4.41, 7.16], [-2.98, 3.42, 7.16], [-1.35, 2.94, 8.16], [-3.86, 4.88, 8.16], [2.49, 6.41, 8.97], [-0.03, 6.62, 8.97], [-2.48, 3.92, 9.58], [0.04, 3.9, 9.59], [1.27, 7.59, 10.42], [3.79, 5.45, 10.42], [0.63, 5.87, 11.36], [3.15, 7.16, 11.36], [-1.86, 4.57, 12.18], [0.65, 8.46, 12.18], [-1.23, 2.79, 13.12], [-3.75, 5.03, 13.12], [-0.01, 1.24, 14.03], [2.51, 6.58, 14.03], [0.01, 9.19, 14.5], [-2.51, 3.85, 14.5], [1.23, 7.64, 15.42], [3.75, 5.4, 15.42], [1.86, 5.86, 16.35], [-0.66, 1.96, 16.35], [-0.66, 4.57, 17.17], [1.86, 8.47, 17.17], [-1.29, 2.79, 18.1], [-3.81, 5.03, 18.1], [2.53, 6.46, 19.02], [0.01, 6.58, 19.02], [-2.53, 3.97, 19.49], [-0.01, 3.85, 19.49], [1.29, 7.64, 20.4], [3.81, 5.4, 20.4], [0.62, 5.89, 21.4], [3.14, 7.14, 21.41], [-1.87, 4.56, 22.17], [0.65, 8.48, 22.17], [-1.23, 2.79, 23.1], [-3.72, 5.03, 23.09], [0.04, 1.29, 24.04], [2.53, 6.54, 24.1], [0.02, 9.2, 24.5], [-2.48, 3.83, 24.51], [1.2, 7.66, 25.4], [3.74, 5.39, 25.38], [2.17, 6.11, 26.66], [-0.41, 1.85, 26.43], [-1.52, 8.79, 40.84], [-1.62, 6.13, 40.43], [0.75, 8.53, 39.45], [-4.03, 6.25, 39.28], [-2.15, 8.15, 38.2], [-0.29, 10.05, 37.32], [-2.57, 5.1, 37.09], [-0.05, 7.71, 35.89], [-2.81, 7.45, 35.64], [-4.67, 5.54, 34.69], [-1.49, 8.85, 33.76], [-1.73, 5.99, 33.5], [0.79, 8.58, 32.34], [-4.01, 6.24, 32.12], [-2.16, 8.16, 31.16], [-0.3, 9.97, 30.18], [-2.54, 5.13, 30.04], [-0.16, 7.69, 28.41], [2.15, 2.39, 28.57], [-4.4, 5.46, 27.73], [1.0, 6.18, 40.84], [0.9, 3.52, 40.43], [3.27, 5.92, 39.45], [-1.51, 3.64, 39.28], [0.37, 5.54, 38.2], [2.23, 7.45, 37.32], [-0.06, 2.5, 37.09], [2.47, 5.1, 35.89], [-0.29, 4.84, 35.64], [-2.15, 2.94, 34.69], [1.03, 6.24, 33.76], [0.79, 3.38, 33.5], [3.29, 5.97, 32.31], [-1.5, 3.64, 32.11], [0.34, 5.55, 31.09], [2.13, 7.41, 30.13], [-0.09, 2.46, 30.08], [2.48, 5.07, 28.56], [-0.32, 4.77, 28.41], [-1.85, 2.7, 27.68]], "relaxed_positions_A": [[-0.46, 9.62, 7.16], [2.06, 3.42, 7.16], [-1.35, 8.16, 8.16], [1.17, 4.88, 8.16], [-2.55, 6.41, 8.97], [-0.03, 1.41, 8.97], [2.56, 3.92, 9.58], [0.04, 9.11, 9.59], [1.27, 2.38, 10.42], [-1.25, 5.45, 10.42], [0.63, 0.66, 11.36], [-1.88, 7.16, 11.36], [3.17, 4.57, 12.18], [0.65, 3.25, 12.18], [-1.23, 8.0, 13.12], [1.29, 5.03, 13.12], [-0.01, 6.46, 14.03], [-2.53, 6.58, 14.03], [0.01, 3.97, 14.5], [2.53, 3.85, 14.5], [1.23, 2.42, 15.42], [-1.29, 5.4, 15.42], [-3.18, 5.86, 16.35], [-0.66, 7.18, 16.35], [4.37, 4.57, 17.17], [1.86, 3.25, 17.17], [-1.29, 8.0, 18.1], [1.23, 5.03, 18.1], [-2.51, 6.46, 19.02], [0.01, 1.36, 19.02], [2.51, 3.97, 19.49], [-0.01, 9.06, 19.49], [1.29, 2.42, 20.4], [-1.23, 5.4, 20.4], [0.67, 0.65, 21.34], [-1.84, 7.19, 21.32], [3.17, 4.57, 22.17], [0.66, 3.26, 22.16], [-1.22, 8.02, 23.06], [1.27, 5.02, 23.09], [-0.01, 6.44, 24.0], [-2.47, 6.61, 23.96], [0.03, 3.96, 24.53], [2.53, 3.87, 24.54], [1.3, 2.41, 25.43], [-1.27, 5.4, 25.44], [-3.18, 5.74, 26.05], [-0.52, 7.04, 26.38], [-0.46, 4.41, 7.16], [-2.98, 3.42, 7.16], [-1.35, 2.94, 8.16], [-3.86, 4.88, 8.16], [2.49, 6.41, 8.97], [-0.03, 6.62, 8.97], [-2.48, 3.92, 9.58], [0.04, 3.9, 9.59], [1.27, 7.59, 10.42], [3.79, 5.45, 10.42], [0.63, 5.87, 11.36], [3.15, 7.16, 11.36], [-1.86, 4.57, 12.18], [0.65, 8.46, 12.18], [-1.23, 2.79, 13.12], [-3.75, 5.03, 13.12], [-0.01, 1.24, 14.03], [2.51, 6.58, 14.03], [0.01, 9.19, 14.5], [-2.51, 3.85, 14.5], [1.23, 7.64, 15.42], [3.75, 5.4, 15.42], [1.86, 5.86, 16.35], [-0.66, 1.96, 16.35], [-0.66, 4.57, 17.17], [1.86, 8.47, 17.17], [-1.29, 2.79, 18.1], [-3.81, 5.03, 18.1], [2.53, 6.46, 19.02], [0.01, 6.58, 19.02], [-2.53, 3.97, 19.49], [-0.01, 3.85, 19.49], [1.29, 7.64, 20.4], [3.81, 5.4, 20.4], [0.66, 5.86, 21.34], [3.18, 7.17, 21.35], [-1.84, 4.57, 22.15], [0.67, 8.48, 22.16], [-1.22, 2.78, 23.1], [-3.71, 5.05, 23.11], [0.03, 1.28, 23.99], [2.5, 6.54, 24.04], [0.02, 9.19, 24.48], [-2.48, 3.82, 24.45], [1.19, 7.65, 25.34], [3.75, 5.39, 25.34], [2.18, 6.12, 26.63], [-0.46, 1.86, 26.36], [-1.63, 8.78, 40.77], [-1.72, 6.11, 40.36], [0.65, 8.52, 39.38], [-4.13, 6.24, 39.21], [-2.26, 8.14, 38.12], [-0.39, 10.04, 37.25], [-2.68, 5.09, 37.01], [-0.15, 7.7, 35.82], [-2.91, 7.44, 35.56], [-4.77, 5.53, 34.62], [-1.6, 8.84, 33.68], [-1.84, 5.98, 33.43], [0.67, 8.56, 32.25], [-4.12, 6.22, 32.02], [-2.26, 8.15, 31.07], [-0.38, 9.96, 30.09], [-2.63, 5.14, 29.92], [-0.28, 7.68, 28.38], [2.04, 2.37, 28.44], [-4.42, 5.39, 27.64], [0.89, 6.17, 40.77], [0.8, 3.51, 40.36], [3.17, 5.91, 39.38], [-1.62, 3.63, 39.21], [0.26, 5.53, 38.12], [2.13, 7.44, 37.25], [-0.16, 2.48, 37.01], [2.37, 5.09, 35.82], [-0.39, 4.83, 35.56], [-2.26, 2.92, 34.62], [0.92, 6.23, 33.68], [0.68, 3.37, 33.43], [3.17, 5.94, 32.21], [-1.6, 3.62, 32.01], [0.24, 5.56, 31.03], [2.05, 7.41, 30.03], [-0.2, 2.45, 29.95], [2.4, 5.06, 28.49], [-0.4, 4.78, 28.36], [-1.9, 2.71, 27.59]], "largest_force_eV_per_A": 0.073}, "run_times": ["structure search with the learned potential PET-MAD and D3 (136 atoms): 232 s on 16 vCPUs (Intel Xeon).", "r²SCAN+rVV10 potentials and edges of a bulk crystal in our DFT code (24 atoms): 12 s on 16 vCPUs (Intel Xeon).", "HSE06 band edges of a bulk crystal in our DFT code (24 atoms): 25 s on 60 vCPUs (AMD EPYC).", "r²SCAN+rVV10 relaxation of a slab in our DFT code, 5 runs (40 to 136 atoms): 58 to 964 s each on 16 vCPUs (Intel Xeon).", "r²SCAN+rVV10 single point of a slab in our DFT code, 2 runs (136 atoms): 328 to 510 s each on 60 vCPUs (AMD EPYC, Intel Xeon).", "r²SCAN+rVV10 single point of a slab in our DFT code, 3 runs (40 to 96 atoms): 194 to 274 s each on 16 vCPUs (Intel Xeon)."]}